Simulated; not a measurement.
{"series": "Adsorption of aromatic rings on TiN(111), with a full layer of NH in the places of the next N", "what_changes": "the ring", "about": "These values are gathered from the members' own records, and the series may have further members that aren't given here. A pair of members is compared in the methods that have both. The methods disagree on it if two put it in opposite orders, each by more than any stated margin, and it's otherwise too close to tell if one is within that margin. Signs are counted likewise. A percentage is null where the mean size is within the margin. Agreement between methods doesn't show that they're right.", "quantities": [{"quantity": "adsorption energy, in eV", "methods_and_checks": ["Plane-wave PAW DFT, with one adsorbate in a periodic slab's cell. A learned potential proposed the poses, r²SCAN+rVV10 relaxed the best, and the other functionals took its lowest structure, which they relaxed again on metals and left as it was elsewhere, so another form may be lower in them. Each value is for the lowest structure found in which the adsorbate stays whole, counted from the clean slab and the free adsorbate, and is negative for binding. A member that reacted in every start, or in effect in its lowest structure, is missing. Reactions weren't searched for and no barrier was calculated, so a member with no remark on a lower product may be only metastable too. Members can also differ in their cell, as each one's coverage shows, and unlike surfaces in their slab's thickness and in how fully they're ended."], "members": [{"member": "C6H6", "note": "1.1 per nm²; no bond to the surface; its class is unchecked against measurements", "r²SCAN+rVV10": -0.48, "rev-vdW-DF2": -0.4, "vdW-DF2": -0.41}, {"member": "pyridine", "note": "1.1 per nm²; no bond to the surface; its class is unchecked against measurements", "r²SCAN+rVV10": -0.47, "rev-vdW-DF2": -0.41, "vdW-DF2": -0.43}, {"member": "pyrrole", "note": "1.1 per nm²; hydrogen-bonded; its class is unchecked against measurements", "r²SCAN+rVV10": -0.47, "rev-vdW-DF2": -0.39, "vdW-DF2": -0.35}, {"member": "thiophene", "note": "1.1 per nm²; no bond to the surface; its class is unchecked against measurements", "r²SCAN+rVV10": -0.42, "rev-vdW-DF2": -0.37, "vdW-DF2": -0.39}, {"member": "imidazole", "note": "1.1 per nm²; hydrogen-bonded; its class is unchecked against measurements", "r²SCAN+rVV10": -0.45, "rev-vdW-DF2": -0.37, "vdW-DF2": -0.38}, {"member": "triazole", "note": "1.1 per nm²; hydrogen-bonded; its class is unchecked against measurements", "r²SCAN+rVV10": -0.55, "rev-vdW-DF2": -0.47, "vdW-DF2": -0.4}, {"member": "benzotriazole", "note": "1.1 per nm²; hydrogen-bonded; its class is unchecked against measurements", "r²SCAN+rVV10": -0.68, "rev-vdW-DF2": -0.58, "vdW-DF2": -0.6}], "agreement": {"margin": 0.05, "all methods": {"on_each_member's_sign": {"agree": 7, "disagree": 0}, "on_each_pair's_order": {"agree": 6, "disagree": 0, "too_close_to_tell": 15}}, "rev-vdW-DF2 against r²SCAN+rVV10": {"on_each_member's_sign": {"agree": 7, "disagree": 0}, "on_each_pair's_order": {"agree": 11, "disagree": 0, "too_close_to_tell": 10}, "mean_difference": 0.0757, "mean_absolute_difference_as_percent_of_the_mean_size": 15.1, "mean_absolute_difference_in_changes_between_members_as_percent_of_their_mean_size": 19.2}, "vdW-DF2 against r²SCAN+rVV10": {"on_each_member's_sign": {"agree": 7, "disagree": 0}, "on_each_pair's_order": {"agree": 6, "disagree": 0, "too_close_to_tell": 15}, "mean_difference": 0.08, "mean_absolute_difference_as_percent_of_the_mean_size": 15.9, "mean_absolute_difference_in_changes_between_members_as_percent_of_their_mean_size": 53.5}}}]}